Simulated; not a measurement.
{"property": "energy of slip along a plane", "host": "Al3Sc", "host_structure": "L1₂", "slip": "slip by 1/2[1 -1 0] on (1 1 1)", "condition": "−2% of biaxial strain", "series": ["The slip by 1/2[1 -1 0] on (1 1 1) in L1₂ Al3Sc, by biaxial strain"], "definition": "It's the generalised stacking-fault energy: the excess over the perfect crystal, for each unit of area, as the crystal above a plane slips on that below. Its highest value is the unstable fault energy, and isn't a dislocation's Peierls barrier. On the straight path the atoms and the cell relax only along the normal. On the free path they also relax sideways, at right angles to the vector. No atom relaxes along the vector, and the plane keeps its smallest cell, so a lower route may exist. Where the plane has unlike gaps between its layers of atoms, the curve is for one of them, which the structure shows. The strain lies in the fault's plane, and the crystal is free along the normal.", "method": "r²SCAN, with plane waves and PAW, in a leaning periodic cell of 36 atoms with no vacuum, and one slip plane in its 21 Å. The learned potential PET-MAD mapped 121 shifts, up to 1.0 Å to either side of the straight path, in the unstrained neutral crystal. Its lowest route gave the free path's starts. The plane waves faded out smoothly about a cutoff of 330 eV, with Gaussian smearing of 0.2 eV, and energies are taken to zero width. It was relaxed on 6×6×2 k-points, and its energy is on 10×10×2. The DFT code's search for lower electronic states ran on each final structure, on the coarser mesh, and included magnetic ones. PBEsol, RPBE and LDA repeated the highest points and the end as single points on r²SCAN's structures, at 300, 300 and 300 eV. The structures were scaled by 0.996 for PBEsol, 1.013 for RPBE and 0.987 for LDA, which brings the pure host to that functional's own volume. There is no spin–orbit coupling, and no vibration or temperature. Neighbours are listed out to 3.53 Å, or to 1.22 times the nearest one's distance if that is more.", "known_errors": "The energy of slip hasn't been checked against measurements. Cells half as long again moved six curves' tops by 0.3% on average. A search on a wider grid, with about four times the points, found no lower unbroken path for any of 20 curves drawn at random. The effect of strain or of carriers hasn't been checked against measurements.", "geometry_r2SCAN": {"vector_in_the_printed_cells_ang": [-1.416, 2.452, 0.0], "its_length_ang": 2.832, "gap_between_the_atomic_planes_ang": 2.378}, "straight_path": {"highest_energy_mJ_per_m2": {"r2SCAN": 1054, "PBEsol": 978, "RPBE": 855, "LDA": 1036}, "agreement": "The methods agree on the sign. They span 199, or 20% of their mean size.", "its_share_of_the_vector": 0.6, "steepest_slope_r2SCAN_GPa": 10.37, "curve_r2SCAN": {"share_of_the_vector": [0.1, 0.2, 0.3, 0.4, 0.5, 0.6, 0.7, 0.8, 0.9, 1.0], "energy_mJ_per_m2": [112, 377, 658, 868, 999, 1054, 1007, 843, 676, 606], "restoring_stress_GPa": [7.41, 10.34, 8.9, 5.98, 3.28, 0.24, -4.01, -6.52, -4.59, 0.0], "expansion_along_the_normal_ang": [0.03, 0.11, 0.2, 0.28, 0.32, 0.33, 0.3, 0.24, 0.2, 0.19], "shortest_distance_across_the_plane_ang": ["Al–Al 2.77", "Al–Al 2.72", "Al–Al 2.70", "Al–Al 2.69", "Al–Al 2.69", "Al–Al 2.69", "Al–Al 2.70", "Al–Al 2.72", "Al–Al 2.78", "Al–Al 2.83"]}, "at_the_highest_point_r2SCAN": {"on_the_coarser_mesh_mJ_per_m2": 1026, "nearest_inequivalent_atoms": [{"element": "Sc", "height_ang": -1.37, "neighbours_ang": "6 Al at 2.833, 2 Al at 2.869, 2 Al at 2.873, 1 Sc at 3.352, 1 Al at 3.510", "bader_charge_e": 1.25}, {"element": "Al", "height_ang": -1.27, "neighbours_ang": "1 Al at 2.692, 4 Al at 2.833, 2 Sc at 2.834, 2 Al at 2.954, 1 Sc at 2.977, 1 Al at 3.197, 1 Sc at 3.510", "bader_charge_e": -0.27}, {"element": "Al", "height_ang": 1.23, "neighbours_ang": "1 Al at 2.692, 4 Al at 2.833, 2 Sc at 2.834, 2 Al at 2.954, 1 Sc at 2.977, 1 Al at 3.197, 1 Sc at 3.510", "bader_charge_e": -0.27}, {"element": "Al", "height_ang": 1.28, "neighbours_ang": "1 Al at 2.692, 4 Al at 2.833, 2 Sc at 2.832, 1 Al at 2.911, 1 Al at 2.916, 1 Sc at 2.938, 1 Al at 3.270", "bader_charge_e": -0.39}, {"element": "Sc", "height_ang": 1.33, "neighbours_ang": "6 Al at 2.833, 2 Al at 2.869, 2 Al at 2.873, 1 Sc at 3.352, 1 Al at 3.510", "bader_charge_e": 1.25}, {"element": "Al", "height_ang": 1.37, "neighbours_ang": "2 Sc at 2.832, 4 Al at 2.834, 2 Al at 2.841, 2 Sc at 2.867, 1 Al at 3.411", "bader_charge_e": -0.59}], "cell_ang": [[5.664, 0.0, 0.0], [2.832, 4.905, 0.0], [-0.85, 1.472, 21.73]], "atoms_ang": ["Al 4.248 0.818 1.085", "Al 2.832 3.270 1.084", "Al 1.416 0.818 1.085", "Sc 5.664 3.270 1.072", "Al 1.416 2.453 3.459", "Al 5.664 4.905 3.461", "Al 4.248 2.453 3.465", "Sc 2.832 4.905 3.469", "Al 4.248 4.088 5.855", "Al 5.664 1.635 5.856", "Al 7.080 4.088 5.861", "Sc 2.832 1.635 5.828", "Al 4.248 0.818 8.182", "Al 2.832 3.270 8.269", "Al 1.416 0.818 8.316", "Sc 5.664 3.270 8.218", "Al 6.230 3.924 10.953", "Al 1.982 1.472 10.865", "Al 3.398 3.924 10.819", "Sc 4.814 1.472 10.916", "Al 3.398 5.559 13.280", "Al 4.814 3.107 13.278", "Al 6.230 5.559 13.273", "Sc 1.982 3.107 13.306", "Al 3.398 2.289 15.675", "Al 1.982 4.742 15.673", "Al 0.566 2.289 15.670", "Sc 4.814 4.742 15.665", "Al 6.230 3.924 18.049", "Al 1.982 1.472 18.050", "Al 3.398 3.924 18.049", "Sc 4.814 1.472 18.062", "Al 3.398 5.559 20.432", "Al 4.814 3.107 20.432", "Al 6.230 5.559 20.432", "Sc 1.982 3.107 20.432"]}}, "free_path": {"highest_energy_mJ_per_m2": {"r2SCAN": 751, "PBEsol": 697, "RPBE": 607, "LDA": 749}, "agreement": "The methods agree on the sign. They span 144, or 21% of their mean size.", "its_share_of_the_vector": 0.76, "curve_r2SCAN": {"share_of_the_vector": [0.1, 0.2, 0.3, 0.4, 0.5, 0.6, 0.7, 0.76, 0.8, 0.9, 1.0], "energy_mJ_per_m2": [110, 353, 573, 610, 565, 618, 725, 751, 740, 653, 599], "restoring_stress_GPa": [7.12, 9.04, 5.07, -1.55, -0.35, 3.58, 2.83, 0.14, -1.75, -3.2, 0.0], "expansion_along_the_normal_ang": [0.03, 0.1, 0.16, 0.19, 0.18, 0.18, 0.19, 0.19, 0.19, 0.19, 0.18], "move_to_the_side_ang": [-0.03, -0.13, -0.36, -0.69, -0.85, -0.81, -0.66, -0.53, -0.41, -0.19, -0.12], "shortest_distance_across_the_plane_ang": ["Al–Al 2.78", "Al–Al 2.76", "Al–Al 2.79", "Al–Al 2.85", "Al–Al 2.81", "Al–Al 2.71", "Al–Al 2.72", "Al–Al 2.73", "Al–Al 2.75", "Al–Al 2.77", "Al–Al 2.78"]}, "at_the_highest_point_r2SCAN": {"on_the_coarser_mesh_mJ_per_m2": 728, "nearest_inequivalent_atoms": [{"element": "Sc", "height_ang": -1.27, "neighbours_ang": "1 Al at 2.810, 3 Al at 2.833, 4 Al at 2.837, 1 Al at 2.844, 1 Al at 2.924, 1 Sc at 3.044", "bader_charge_e": 1.22}, {"element": "Al", "height_ang": -1.12, "neighbours_ang": "2 Al at 2.793, 2 Al at 2.832, 2 Sc at 2.836, 1 Al at 2.842, 1 Al at 2.871, 1 Al at 2.916, 1 Sc at 2.939, 1 Al at 2.954, 1 Al at 3.435", "bader_charge_e": -0.37}, {"element": "Al", "height_ang": -1.12, "neighbours_ang": "1 Al at 2.754, 1 Al at 2.793, 1 Al at 2.802, 2 Sc at 2.836, 1 Al at 2.842, 1 Al at 2.863, 1 Al at 2.871, 1 Sc at 2.921, 1 Al at 2.941, 1 Al at 2.947, 1 Al at 3.435", "bader_charge_e": -0.31}, {"element": "Al", "height_ang": -1.09, "neighbours_ang": "1 Al at 2.730, 1 Al at 2.802, 1 Sc at 2.831, 2 Al at 2.832, 1 Sc at 2.844, 1 Al at 2.863, 1 Sc at 2.924, 1 Al at 2.945, 1 Sc at 2.962, 1 Al at 2.978, 2 Al at 3.435", "bader_charge_e": -0.5}, {"element": "Al", "height_ang": 1.27, "neighbours_ang": "1 Al at 2.730, 1 Al at 2.801, 1 Sc at 2.831, 2 Al at 2.832, 1 Sc at 2.844, 1 Al at 2.863, 1 Sc at 2.924, 1 Al at 2.945, 1 Sc at 2.962, 1 Al at 2.977, 2 Al at 3.435", "bader_charge_e": -0.51}, {"element": "Al", "height_ang": 1.3, "neighbours_ang": "2 Al at 2.793, 2 Al at 2.832, 2 Sc at 2.836, 1 Al at 2.842, 1 Al at 2.871, 1 Al at 2.916, 1 Sc at 2.939, 1 Al at 2.954, 1 Al at 3.435", "bader_charge_e": -0.37}], "cell_ang": [[5.664, 0.0, 0.0], [2.832, 4.905, 0.0], [-0.621, 2.127, 21.592]], "atoms_ang": ["Al 4.242 0.814 1.335", "Al 2.826 3.267 1.334", "Al 1.413 0.816 1.335", "Sc 5.658 3.267 1.318", "Al 1.409 2.449 3.713", "Al 5.661 4.903 3.711", "Al 4.249 2.453 3.712", "Sc 2.826 4.902 3.714", "Al 4.241 4.083 6.086", "Al 5.660 1.633 6.091", "Al 7.089 4.093 6.085", "Sc 2.824 1.630 6.110", "Al 4.277 0.834 8.566", "Al 2.869 3.291 8.534", "Al 1.414 0.816 8.535", "Sc 5.699 3.290 8.391", "Al 6.418 4.556 10.927", "Al 2.162 2.098 10.959", "Al 3.617 4.573 10.958", "Sc 4.996 2.099 11.102", "Al 3.622 6.211 13.407", "Al 5.034 3.757 13.402", "Al 6.438 6.202 13.408", "Sc 2.207 3.759 13.383", "Al 3.621 2.941 15.781", "Al 2.202 5.392 15.782", "Al 0.782 2.937 15.782", "Sc 5.036 5.393 15.779", "Al 6.453 4.576 18.159", "Al 2.204 2.123 18.159", "Al 3.618 4.574 18.158", "Sc 5.037 2.123 18.175", "Al 3.621 6.211 20.543", "Al 5.037 3.758 20.543", "Al 6.453 6.211 20.543", "Sc 2.205 3.758 20.543"]}}, "energy_at_the_straight_path's_end_mJ_per_m2": {"r2SCAN": 606, "PBEsol": 564, "RPBE": 482, "LDA": 617}, "perfect_crystal_r2SCAN": {"space_group": "Pm-3m (221)", "unstrained_cell_to_which_the_indices_refer": {"a_ang": 4.087, "b_ang": 4.087, "c_ang": 4.087, "alpha": 90.0, "beta": 90.0, "gamma": 90.0}, "bulk_modulus_at_fixed_shape_and_sites_GPa": 94, "stress_xx_yy_zz_GPa_tension_positive": [-5.0, -5.0, 0.0], "atoms": [{"element": "Al", "neighbours_ang": "4 Al at 2.832, 2 Sc at 2.832, 4 Al at 2.886, 2 Sc at 2.886", "bader_charge_e": -0.41}, {"element": "Sc", "neighbours_ang": "6 Al at 2.832, 6 Al at 2.886", "bader_charge_e": 1.23}]}, "run_times": ["r²SCAN relaxation of the perfect crystal, in the DFT code (4 atoms): 14 s on 8 vCPUs (AMD EPYC).", "a search of paths of slip on the learned potential PET-MAD (24 atoms): 38 s on 16 vCPUs (AMD EPYC).", "r²SCAN single points of the perfect crystal, in the DFT code (36 atoms): 81 s on 8 vCPUs (AMD EPYC).", "r²SCAN relaxations and single points along a slip, in the DFT code, 22 runs (36 atoms): 81 to 1,224 s each on 16 vCPUs (AMD EPYC, AMD EPYC 9755, Intel Xeon, Intel Xeon 6975P-C, Intel Xeon Platinum 8375C, Intel Xeon Platinum 8488C).", "PBEsol search for the perfect crystal's volume, in the DFT code (4 atoms): 5 s on 8 vCPUs (AMD EPYC).", "PBEsol single points on r²SCAN's structures, in the DFT code (36 atoms): 279 s on 16 vCPUs (Intel Xeon).", "RPBE search for the perfect crystal's volume, in the DFT code (4 atoms): 6 s on 8 vCPUs (AMD EPYC).", "RPBE single points on r²SCAN's structures, in the DFT code (36 atoms): 273 s on 16 vCPUs (Intel Xeon).", "LDA search for the perfect crystal's volume, in the DFT code (4 atoms): 5 s on 8 vCPUs (AMD EPYC).", "LDA single points on r²SCAN's structures, in the DFT code (36 atoms): 191 s on 16 vCPUs (AMD EPYC 9755)."]}